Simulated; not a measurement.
{"formula": "La5Gd3O12", "space_group": "P1", "property": "spontaneous polarisation and its reversal", "method": {"name": "r²SCAN, by the Berry phase along a path from a relaxed non-polar structure, at 0 K", "program": "The DFT code, with our own scripts for that structure, the path, the branch and the barrier", "known_error": "The error of these figures isn't known, since our tests against measurement counted no such run."}, "notes": ["References were sought only in the crystal's primitive cell. An antipolar order that needs a larger cell wasn't tried, and could lie far lower, even below the crystal.", "The search can miss a real ferroelectric, as in our tests it did NaNO₂, which reverses by turning its groups.", "The remaining notes are on the crystal's structure and ground state.", "The gap in r²SCAN is typically 20 to 30% too narrow, by our tests.", "r²SCAN can choose the wrong magnetic order, or give one to a crystal that really has none."], "caution": "Some of these results are doubtful; see the notes after them.", "values": {"spontaneous_polarisation_μC_per_cm2": null, "switching_barrier_upper_bound_meV_per_atom": null, "polar_well_depth_upper_bound_meV_per_atom": null, "ideal_switching_field_upper_bound_MV_per_cm": null}, "structure": {"cell": {"a": 9.636, "b": 9.663, "c": 9.665, "alpha": 109.42, "beta": 109.34, "gamma": 109.43}, "sites": [["La", "1a", 0, 0, 0], ["La", "1a", 0.0011, 0.5035, 0.5103], ["La", "1a", 0.2249, 0.7523, 0.9771], ["La", "1a", 0.2512, 0.47, 0.2298], ["La", "1a", 0.4983, 0.4943, 0.0012], ["La", "1a", 0.5083, 0.0131, 0.5176], ["La", "1a", 0.7235, 0.7509, 0.4815], ["La", "1a", 0.7535, 0.0331, 0.2878], ["La", "1a", 0.7743, 0.25, 0.0316], ["La", "1a", 0.9771, 0.7293, 0.2574], ["Gd", "1a", 0.0337, 0.2824, 0.7562], ["Gd", "1a", 0.253, 0.9751, 0.7284], ["Gd", "1a", 0.2839, 0.2553, 0.5397], ["Gd", "1a", 0.4691, 0.221, 0.2594], ["Gd", "1a", 0.5277, 0.7785, 0.7553], ["Gd", "1a", 0.7481, 0.531, 0.7828], ["O", "1a", 0.0074, 0.7678, 0.036], ["O", "1a", 0.0354, 0.5123, 0.275], ["O", "1a", 0.038, 0.2647, 0.5016], ["O", "1a", 0.2299, 0.2359, 0.2793], ["O", "1a", 0.2362, 0.9858, 0.4755], ["O", "1a", 0.2543, 0.0233, 0.9809], ["O", "1a", 0.2531, 0.2258, 0.7697], ["O", "1a", 0.2676, 0.5336, 0.0121], ["O", "1a", 0.2748, 0.7352, 0.7477], ["O", "1a", 0.4633, 0.7354, 0.4875], ["O", "1a", 0.4729, 0.9697, 0.2443], ["O", "1a", 0.4844, 0.5283, 0.7579], ["O", "1a", 0.5117, 0.4659, 0.2493], ["O", "1a", 0.5194, 0.0343, 0.7762], ["O", "1a", 0.5408, 0.2814, 0.5357], ["O", "1a", 0.7252, 0.2722, 0.267], ["O", "1a", 0.7308, 0.4627, 0.9826], ["O", "1a", 0.7402, 0.767, 0.2363], ["O", "1a", 0.75, 0.9827, 0.0246], ["O", "1a", 0.7629, 0.7518, 0.7376], ["O", "1a", 0.78, 0.0372, 0.5543], ["O", "1a", 0.9544, 0.4812, 0.7371], ["O", "1a", 0.9855, 0.7556, 0.5299], ["O", "1a", 0.9888, 0.2316, 0.9602]], "relaxed_in": "r²SCAN", "starting_structure": "a guess, made by putting other elements into another crystal's structure, and relaxing or resizing it with learned potentials"}, "ground_state": {"method": "r²SCAN", "program": "dft", "energy_above_hull_meV_per_atom": 14, "magnetic_order": "ferrimagnetic", "kind_of_order_is_decided_in_this_method": false}, "notes_on_the_results": {"notes": ["This run failed a check, so its figures are only in these notes, as calculated, and aren't given as values. The route that was found is so long and so high that it says little of the crystal's own polarisation.", "The polarisation came out as 38.2 μC/cm², along [−0.98 0.02 −1]. The polarisation is the change from the reference, a non-polar structure halfway to the reversed crystal, on the one branch that the Berry phase follows over 11 points of a path from there to the crystal, which are interpolated and not relaxed. It is the charge that this route carries, and one that moves other atoms, or turns whole molecules, can give another size or the opposite sign.", "Relaxed with its symmetry held, the reference has space group P-1, and came out 283 meV per atom above the crystal.", "With its own axes and origin, it has a = 9.688 Å, b = 9.792 Å, c = 9.824 Å, alpha = 106.54°, beta = 106.51° and gamma = 114.59°, with La at 1a (0, 0, 0), La at 1d (0.5, 0, 0), La at 2i (0.0144, 0.758, 0.719), La at 2i (0.2105, 0.7423, 0.4606), La at 2i (0.2775, 0.0494, 0.3056), La at 2i (0.4625, 0.7314, 0.2515), Gd at 1b (0, 0, 0.5), Gd at 1c (0, 0.5, 0), Gd at 1e (0.5, 0.5, 0), Gd at 1h (0.5, 0.5, 0.5), Gd at 2i (0.2434, 0.5432, 0.7788), O at 2i (0.0011, 0.0109, 0.7402), O at 2i (0.0039, 0.4721, 0.2324), O at 2i (0.0468, 0.2857, 0.5428), O at 2i (0.2079, 0.9401, 0.0129), O at 2i (0.2321, 0.4775, 0.9841), O at 2i (0.2389, 0.7724, 0.2335), O at 2i (0.2468, 0.2793, 0.2819), O at 2i (0.2654, 0.0229, 0.5376), O at 2i (0.2813, 0.7709, 0.7316), O at 2i (0.4202, 0.4436, 0.7417), O at 2i (0.4501, 0.7072, 0.4925) and O at 2i (0.4968, 0.7588, 0.0254).", "From the reference to the crystal, the crystal's sites move along the polarisation by La1 +0.32, La2 −0.31, La3 +0.26, La4 −0.15, La5 −0.32, La6 +0.28, La7 +0.33, La8 +0.11, La9 +2.51, La10 0.00, Gd1 −0.01, Gd2 −0.05, Gd3 +2.44, Gd4 −0.02, Gd5 +0.01, Gd6 +0.07, O1 +0.28, O2 +0.40, O3 −0.14, O4 +0.01, O5 +0.27, O6 +0.02, O7 +0.48, O8 −0.42, O9 −0.21, O10 +0.07, O11 +0.05, O12 +0.09, O13 −0.23, O14 +0.11, O15 −0.04, O16 +0.07, O17 −0.09, O18 −2.38, O19 +1.94, O20 +0.08, O21 +0.24, O22 −0.43, O23 −0.42 and O24 +0.24 Å, measured from the mean of the O atoms.", "Barrier to reversal: at most 434 meV per atom, at 49% of the way from the crystal to the reference. The points between the two are interpolated and not relaxed, so the hump may be far smaller or absent on a better path, and another route could be easier. Without the hump, the barrier would be the reference's own height.", "Ideal switching field: at most 319 MV/cm, from the path's steepest slope of the energy against the polarisation, with the whole crystal turning over at once. Real crystals switch at far lower fields, by moving the walls between domains, if they don't break down first.", "The path has a gap at every point that was calculated, and the reference's is 3.04 eV.", "The search found only far references, which take a large shear, or a shift of over 1.2 Å for some atom or 0.56 Å as a root mean square. A real crystal may well not switch by so long a route.", "A path with a barrier of over 300 meV per atom doesn't show that a field could reverse the crystal.", "The remaining notes are on the crystal's structure and ground state.", "The magnetic order is undecided, since the lowest states are too close to rank with confidence.", "The gap depends on the order: in r²SCAN and on the same k-points, another state, with opposed spins and no net moment, has a gap that is 0.06 eV wider."]}, "run_times": {"this_property": ["r²SCAN relaxation (40 atoms, 18 k-points, spin-polarised, 13 steps): 1.7 min on 16 vCPUs (Intel Xeon).", "r²SCAN single point (40 atoms, 4×4×4 k-mesh, spin-polarised): 86 s on 16 vCPUs (Intel Xeon).", "r²SCAN single point with band energies, 2 runs (40 atoms, 4×4×4 k-mesh, spin-polarised): 2.5 min (bands at 29 k-points) and 3.5 min (bands at 76 k-points) on 16 vCPUs (Intel Xeon).", "r²SCAN single point with Berry-phase polarisation, 11 runs (40 atoms, 3×3×3 k-mesh, spin-polarised): 28 s to 1.8 min each on 16 vCPUs, summing to 15 min.", "Together these used 6.6 vCPU-hours."]}}